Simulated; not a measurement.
{"reaction": "MoH2Cp2 + Si(OCH3)(OSiH3)3 → MoH(OSi(OSiH3)3)Cp2 + CH4", "site": "Si(OCH3)(OSiH3)3 stands for a methoxy group. The surface is silica.", "what": "Exchange. It breaks Mo–H and C–O, and makes Mo–O and C–H.", "abbreviations": {"Cp": "cyclopentadienyl, C5H5"}, "about": "In area-selective deposition, unwanted growth often starts at a few sites or flaws of the surface that should stay bare. This is one first reaction at such a site, of a precursor, a fragment of one, an inhibitor, a co-reactant or a by-product. The second reactant is a small molecule that stands for one site of a surface, and its other groups only cap the bonds that would go on into the solid. It's free in the gas, so it lacks the solid's stiffness, crowding and neighbouring sites, and a cap that bends round and binds can set a value or a trend. Each molecule is taken as a monomer, though some dimerise, as many of Al's do. The entropies and rates are those of two free molecules, so they don't give a chance of sticking to a surface. The reaction was listed by rule, so the same pair may react faster in another way, and its molecules may never have been made. A complex may be held by a cap, and needn't be the lowest. Formulas show which atoms were joined at the start, and no multiple bonds.", "method": {"program": "PySCF 2.15.1, in Gaussian basis sets with density fitting. Elements beyond Kr have scalar-relativistic core potentials, and lighter ones no relativity.", "search": "The learned potential OrbMol-v2 searched each molecule's shapes, conformers and spins. It sought the path from random guesses with the bonds half made, and by drawing the free molecules together, and followed each saddle down on both sides. Isomers of one complex are taken to interconvert freely.", "structures": "The lowest few forms of each molecule and the lowest path's saddles were relaxed in ωB97X-D3(BJ), in def2-TZVP with def2-SVP on C and H. So were that path's intermediates, and the reactants' complex and the deepest one where the potential binds them by over 34 kJ/mol, in one whole spin. That functional also gave the harmonic vibrations (by finite differences), the dipoles, the Mayer bond orders and the Hirshfeld charges, whose free atoms are spherical, spin-restricted Hartree–Fock ones.", "energies": "Single points on those structures in def2-TZVPD, with no counterpoise correction. ωB97M-V is the main method, and each molecule has the spin that is lowest in it. Open shells are unrestricted, and so is a singlet saddle, pair's complex or molecule with a partly filled d shell, where ωB97X-D3(BJ) finds that lower. Those states were tested for stability only in that functional, from which the others start. The d⁰ molecules of Cr, Ru and Os were tested too, unless a doubt says otherwise, but are taken as open shells only where all four functionals prefer that by 8 kJ/mol or more, since exact exchange favours it. Other singlet molecules are restricted and untested. r²SCAN has no exact exchange, and usually puts barriers too low. Spin–orbit coupling is left out, but for the levels of free O, OH and halogen atoms, which are from separate first-order PBE0 runs in our DFT code.", "thermal_terms": "Ideal gases at 1 bar, of rigid rotors with unscaled harmonic vibrations, each in one conformer. The entropy of modes under about 100 cm⁻¹ is damped by Grimme's formula. All the methods share these terms.", "rates": "Transition-state theory from the free reactants over each saddle, with Eckart's tunnelling. That is in series with their meeting, as hard spheres 5 Å across, and with the products' parting, by detailed balance with such a meeting (or for a single product, with its falling apart at kT/h). They're forward rates, in the limit of high pressure, with any complex in a steady state. An error of 10 kJ/mol changes one eightfold at 300 °C. The shared entropies' error can be tenfold too, and isn't in the spread."}, "known_errors": ["Against measurements on small molecules, ωB97M-V missed three of our five marks. Its reaction enthalpies are off by 7 kJ/mol on average (8%) in 27 cases with no transition metal, which passed, and by 20 (24%) in 14 with one, which missed. Its 16 rates of abstraction are off threefold on average, which passed. Its 12 other rates are off twentyfold, and their changes between like cases by 106%, which missed. The worst are its only two of transition metals: Ti(NMe2)4 with NH3 is ten million times too slow, for no known reason, and Fe(CO)4 with H2, which changes spin, 20,000 times too fast. Its 20 activation energies are off by 7 kJ/mol (42%), which missed. In that order CCSD(T), which lacks that Ti case, is off by 6%, 16%, elevenfold, eightfold and 21%. Four more cases have no calculated rate. Nearly all the rates are of silanes and germanes, and none is of Mo, W, Ru, Rh or Ir, nor of an exchange between centres, a silylation, an addition to an oxo or a transfer of O.", "In 47 random cases with a rate, most of them small, a separate search from other random starts gave one over ten times higher in 1 (2%), by 300,000 times, and over ten times lower in 2.", "DFT refines only the potential's lowest saddle for a stage, unless that fails. ", "No site's model was checked against a measurement on a surface. So a small difference between two sites may be chance."], "molecules": {"MoH2Cp2": {"spin": "singlet", "reacting_bonds": ["Mo–H 1.67 Å, order 0.84"], "charges_e": ["Mo +0.35"], "dipole_D": 1.38, "symmetry_number": 2}, "Si(OCH3)(OSiH3)3": {"spin": "singlet", "reacting_bonds": ["C–O 1.42 Å, order 0.87"], "charges_e": ["C -0.02"], "dipole_D": 1.13, "symmetry_number": 1}, "MoH(OSi(OSiH3)3)Cp2": {"spin": "singlet", "reacting_bonds": ["Mo–O 2.07 Å, order 0.58"], "charges_e": ["Mo +0.51"], "dipole_D": 5.49, "symmetry_number": 1}, "CH4": {"spin": "singlet", "reacting_bonds": ["C–H 1.10 Å, order 1.00"], "dipole_D": 0.0, "symmetry_number": 12}}, "reaction_enthalpy_at_298_K_kJ_mol": {"ωB97M-V": -123.2, "PW6B95-D3(BJ)": -130.3, "PBE0-D3(BJ)": -116.9, "r²SCAN-D4": -128.5, "range": "13.4 kJ/mol, 11% of their mean size", "signs": "agree"}, "of_which_zero_point_kJ_mol": 2.1, "reaction_entropy_at_298_K_J_mol_K": -77.8, "ωB97M-V_reaction_free_energy_at_1_bar_kJ_mol": {"100 °C": -94.5, "200 °C": -87.4, "300 °C": -80.5, "400 °C": -73.7}, "paths": [{"whole_spin": "singlet", "tries": 384, "path": "The lowest found. A lower one may exist.", "another_search": "Those tries were in two searches, of which the other found no path.", "stages": [{"imaginary_mode_cm-1": "1126i", "enthalpy_over_the_free_reactants_at_298_K_kJ_mol": {"ωB97M-V": 271.4, "PW6B95-D3(BJ)": 255.1, "PBE0-D3(BJ)": 260.8, "r²SCAN-D4": 242.2, "range": "29.2 kJ/mol, 11% of their mean size", "signs": "agree"}, "of_which_zero_point_kJ_mol": -3.6, "entropy_at_298_K_J_mol_K": -219.5, "parting": ["Mo–H 1.78 Å, order 0.53", "C–O 2.00 Å, order 0.36"], "forming": ["Mo–O 3.53 Å, order 0.09", "C–H 1.52 Å, order 0.42"], "other_bonds_between_the_two": ["Mo–C 3.22 Å, order 0.15"], "charge_on_the_first_reactants_atoms_e": 0.31, "structure_Å": "Mo 0.00 0.00 0.00; C 0.36 -1.64 -1.51; H 0.95 -1.50 -2.41; C -1.06 -1.50 -1.41; H -1.73 -1.19 -2.20; C -1.44 -1.81 -0.08; H -2.46 -1.72 0.29; C -0.27 -2.14 0.68; H -0.25 -2.47 1.71; C 0.84 -2.05 -0.22; H 1.88 -2.28 0.02; C 1.81 1.25 -0.57; H 2.35 1.11 -1.50; C 2.05 0.55 0.66; H 2.82 -0.19 0.84; C 1.12 1.04 1.65; H 1.09 0.76 2.70; C 0.33 2.04 1.00; H -0.49 2.60 1.44; C 0.76 2.17 -0.34; H 0.32 2.85 -1.08; H -0.87 0.78 -1.18; H -1.50 0.45 0.84; C -2.44 0.53 2.03; H -2.54 -0.52 2.28; H -1.57 0.99 2.50; H -3.34 1.11 2.26; O -3.50 0.37 0.34; Si -3.63 1.65 -0.58; O -3.31 1.38 -2.17; Si -2.28 1.87 -3.32; H -1.33 2.91 -2.82; H -3.04 2.46 -4.46; H -1.48 0.72 -3.84; O -2.65 2.89 -0.10; Si -2.75 4.49 -0.40; H -3.31 4.75 -1.76; H -1.38 5.06 -0.32; H -3.61 5.17 0.61; O -5.16 2.27 -0.55; Si -6.37 1.81 0.45; H -7.49 2.76 0.27; H -5.94 1.86 1.88; H -6.85 0.44 0.15"}, {"saddle_between": "an intermediate that of the reacting bonds has only the old Mo–H and the new C–H and the products' complex, by descents on the potential, whose saddle is like this one", "imaginary_mode_cm-1": "174i", "enthalpy_over_the_free_reactants_at_298_K_kJ_mol": {"ωB97M-V": 74.1, "PW6B95-D3(BJ)": 65.1, "PBE0-D3(BJ)": 79.6, "r²SCAN-D4": 69.5, "range": "14.5 kJ/mol, 20% of their mean size", "signs": "agree"}, "of_which_zero_point_kJ_mol": 3.2, "entropy_at_298_K_J_mol_K": -200.7, "parting": ["Mo–H 2.25 Å, order 0.11", "C–O 3.03 Å, order 0.00"], "forming": ["Mo–O 3.12 Å, order 0.12", "C–H 1.12 Å, order 0.85"], "other_bonds_between_the_two": ["Mo–C 2.95 Å, order 0.23"], "charge_on_the_first_reactants_atoms_e": 0.72, "structure_Å": "Mo 0.00 0.00 0.00; C 0.08 -2.15 0.75; H -0.27 -2.34 1.77; C 1.39 -1.74 0.35; H 2.28 -1.71 0.97; C 1.31 -1.45 -1.05; H 2.14 -1.15 -1.69; C -0.04 -1.68 -1.49; H -0.41 -1.57 -2.50; C -0.79 -2.15 -0.37; H -1.84 -2.40 -0.34; C 0.99 1.43 -1.36; H 1.80 1.16 -2.03; C 1.13 1.97 -0.04; H 2.06 2.17 0.49; C -0.18 2.26 0.43; H -0.46 2.60 1.43; C -1.13 1.93 -0.57; H -2.21 2.05 -0.48; C -0.41 1.39 -1.68; H -0.85 1.08 -2.63; H -1.62 -0.14 -0.01; H -0.37 0.08 2.21; C 0.49 0.33 2.89; H 1.42 0.65 2.41; H 0.10 1.13 3.54; H 0.66 -0.58 3.48; O -2.19 -0.82 2.06; Si -3.26 0.31 2.13; O -4.33 0.13 3.38; Si -4.20 -1.05 4.51; H -4.39 -2.40 3.92; H -5.28 -0.83 5.51; H -2.90 -1.01 5.22; O -4.17 0.49 0.75; Si -4.47 -0.52 -0.48; H -5.85 -0.29 -0.99; H -4.32 -1.95 -0.11; H -3.53 -0.25 -1.62; O -2.64 1.84 2.36; Si -2.83 2.82 3.65; H -2.51 2.12 4.92; H -4.20 3.40 3.74; H -1.86 3.94 3.49"}], "lowest_complexes_found": [{"what": "the reactants' complex", "enthalpy_over_the_free_reactants_at_298_K_kJ_mol": {"ωB97M-V": -32.3, "PW6B95-D3(BJ)": -38.8, "PBE0-D3(BJ)": -30.5, "r²SCAN-D4": -25.7, "range": "13.1 kJ/mol, 41% of their mean size", "signs": "agree"}, "entropy_at_298_K_J_mol_K": -195.3, "parting": ["Mo–H 1.67 Å, order 0.80", "C–O 1.42 Å, order 0.86"], "forming": ["Mo–O 4.25 Å, order 0.00", "C–H 3.31 Å, order 0.00"], "charge_on_the_first_reactants_atoms_e": 0.06}, {"what": "an intermediate that of the reacting bonds has only the old Mo–H and the new C–H", "enthalpy_over_the_free_reactants_at_298_K_kJ_mol": {"ωB97M-V": 70.9, "PW6B95-D3(BJ)": 65.3, "PBE0-D3(BJ)": 78.5, "r²SCAN-D4": 73.8, "range": "13.2 kJ/mol, 18% of their mean size", "signs": "agree"}, "entropy_at_298_K_J_mol_K": -200.3, "parting": ["Mo–H 2.00 Å, order 0.18", "C–O 2.96 Å, order 0.00"], "forming": ["Mo–O 3.63 Å, order 0.00", "C–H 1.14 Å, order 0.75"], "other_bonds_between_the_two": ["Mo–C 2.67 Å, order 0.38"], "charge_on_the_first_reactants_atoms_e": 0.73}]}], "rates": {"°C": [100, 200, 300, 400], "log10_rate_constant_cm3_per_molecule_and_s": {"ωB97M-V": [-55.5, -47.4, -42.0, -38.2], "PW6B95-D3(BJ)": [-53.2, -45.6, -40.6, -37.0], "PBE0-D3(BJ)": [-54.0, -46.2, -41.1, -37.4], "r²SCAN-D4": [-51.4, -44.2, -39.4, -36.0], "range": [4.1, 3.2, 2.6, 2.2]}, "ωB97M-V_log10_chance_per_collision": [-45.8, -37.8, -32.5, -28.7], "ωB97M-V_limited_at_300_°C_by": "a saddle", "ωB97M-V_tunnelling_factor_at_the_highest_saddle": [2.6, 1.7, 1.4, 1.3]}, "run_times": ["search over shapes, conformers and spins, with the learned potential OrbMol-v2, 3 runs (5 to 23 atoms): 9 to 127 s each on 4 vCPUs (AMD EPYC, Intel Xeon).", "ωB97X-D3(BJ) relaxations and vibrations, and single points in four functionals, in PySCF (23 atoms): 2,501 s on 8 vCPUs (AMD EPYC).", "ωB97X-D3(BJ) relaxations and vibrations, and single points in four functionals, in PySCF (21 atoms): 1,387 s on 16 vCPUs (AMD EPYC).", "search over shapes, conformers and spins, with the learned potential OrbMol-v2 (39 atoms): 328 s on 16 vCPUs (Intel Xeon).", "ωB97X-D3(BJ) relaxations and vibrations, and single points in four functionals, in PySCF (39 atoms): 16,849 s on 32 vCPUs (AMD EPYC).", "ωB97X-D3(BJ) relaxations and vibrations, and single points in four functionals, in PySCF (5 atoms): 15 s on 4 vCPUs (AMD EPYC).", "search for a reaction's path, with the learned potential OrbMol-v2 (44 atoms): 5,431 s on 16 vCPUs (AMD EPYC).", "ωB97X-D3(BJ) relaxation of a complex, its vibrations, and single points in four functionals, in PySCF, 3 runs (44 atoms): 15,554 to 18,685 s each on 32 vCPUs (AMD EPYC, Intel Xeon).", "search for a reaction's path, with the learned potential OrbMol-v2 (44 atoms): 7,823 s on 32 vCPUs (AMD EPYC).", "ωB97X-D3(BJ) saddle search and vibrations, and single points in four functionals, in PySCF, 2 runs (44 atoms): 16,245 to 19,474 s each on 32 vCPUs (Intel Xeon)."]}